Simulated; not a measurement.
{"formula": "Na9LaSi4S12", "space_group": "C2", "property": "band gap", "method": {"name": "HSE06, without phonons or spin–orbit coupling, but for the values that name the coupling", "program": "dft", "known_error": "In our tests on 150 semiconductors to which it gave 1 to 4 eV, HSE06 missed the measured gap by 0.3 eV on average, and was up to about 1 eV too narrow in ionic ones."}, "notes": ["Whether the gap is direct is left open, since the calculated cell is nearly 2 copies of a smaller one, whose bands it folds together."], "values": {"band_gap_eV": 3.5, "gap_type": null, "least_direct_gap_eV": null, "band_gap_with_spin_orbit_eV": 3.48}, "structure": {"cell": {"a": 14.727, "b": 11.622, "c": 6.75, "beta": 98.68}, "sites": [["Na", "2a", 0, 0, 0], ["Na", "2a", 0, 0.3157, 0], ["Na", "2b", 0, 0.8463, 0.5], ["Na", "4c", 0.2436, 0.1672, 0.2327], ["Na", "4c", 0.2457, 0.9875, 0.7511], ["Na", "4c", 0.2481, 0.8417, 0.2505], ["La", "2b", 0, 0.5, 0.5], ["Si", "4c", 0.0792, 0.6686, 0.0237], ["Si", "4c", 0.0797, 0.1615, 0.5314], ["S", "4c", 0.121, 0.32, 0.3931], ["S", "4c", 0.1208, 0.5128, 0.8867], ["S", "4c", 0.1222, 0.662, 0.3427], ["S", "4c", 0.1264, 0.0155, 0.3868], ["S", "4c", 0.1256, 0.1654, 0.8434], ["S", "4c", 0.1257, 0.8171, 0.8906]], "relaxed_in": "r²SCAN", "starting_structure": "a guess, made by putting other elements into another crystal's structure, and relaxing or resizing it with learned potentials"}, "ground_state": {"method": "r²SCAN", "program": "dft", "energy_above_hull_meV_per_atom": 0, "band_gap_eV": 2.9, "magnetic_order": "none"}, "notes_on_the_results": {"notes": ["The gap with spin–orbit coupling is HSE06's, less the 0.02 eV that the coupling takes from the gap in r²SCAN on this structure."]}, "run_times": {"this_property": ["HSE06 single point with band energies (26 atoms, 24 k-points, bands at 5 k-points): 42 s on 32 vCPUs (Intel Xeon).", "r²SCAN+SOC single point with band energies (26 atoms, 24 k-points, with a search for the band edges over many further k-points): 3.1 min on 16 vCPUs (Intel Xeon).", "Together these used 72 vCPU-minutes.", "Of these, the runs added for a study of the band edges with spin–orbit coupling (methods run: r²SCAN+SOC) used 50 vCPU-minutes.", "A calculation may also rest on runs that weren't added for it."]}}